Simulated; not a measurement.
{"formula": "Ca6PtO8", "space_group": "Fm-3m", "property": "Bader charges", "method": {"name": "r²SCAN, with Bader's analysis of the density", "program": "our DFT code", "known_error": "In our tests on over 100 crystals, our DFT code's and VASP's mean charges of an element differed by 0.01 e in the median, and by about 0.3 e at most, in perchlorates, where our DFT code's match a calculation with all the electrons."}, "notes": ["Sites are numbered by element in the order of the structure's list, and are given only where an element's atoms differ by 0.05 e or more.", "A Bader charge is not an oxidation state: in a salt it's usually smaller, and in an alloy it also counts how the atoms share the space.", "Our own script averages the atoms' charges, and gives any maximum of the density on a bond between two like atoms of a non-metal or metalloid to those atoms.", "The values leave out spin–orbit coupling.", "The remaining notes are on the crystal's structure and ground state.", "In our tests on compounds of Rh, Ir, Pd, Pt or Au with oxygen or a halogen, the gap in r²SCAN was typically 30 to 50% narrower than HSE06's, which may itself be too wide.", "With spin–orbit coupling a gap in r²SCAN is usually too narrow, so it needn't be nearer the real one than the gap without."], "values": {"mean_charges_e": {"Ca": 1.55, "Pt": 1.41, "O": -1.34}, "charges_of_unlike_sites_e": {"O1": -1.51, "O2": -1.28}, "mean_basin_volumes_Å3": {"Ca": 11.7, "Pt": 13.3, "O": 15.7}}, "structure": {"cell": {"a": 9.444}, "sites": [["Ca", "24d", 0, 0.25, 0.25], ["Pt", "4a", 0, 0, 0], ["O", "8c", 0.25, 0.25, 0.25], ["O", "24e", 0.2206, 0, 0]], "relaxed_in": "r²SCAN", "starting_structure": "a guess, made by putting other elements into another crystal's structure, and relaxing or resizing it with learned potentials"}, "ground_state": {"method": "r²SCAN", "program": "our DFT code", "energy_above_hull_meV_per_atom": 0, "magnetic_order": "none"}, "run_times": {"this_property": ["Our DFT code, r²SCAN single point with Bader charges (15 atoms, 6×6×6 k-mesh): 10 s on 4 vCPUs (AMD EPYC)."]}}